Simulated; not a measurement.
{"property": "ideal shear strength", "host": "V", "host_structure": "bcc", "load": "shear on (1 1 2) along [1 1 -1]", "series": ["Ideal strengths of bcc V", "The ideal strength of bcc crystals in shear on (1 1 2) along [1 1 -1]"], "definition": "The crystal's (1 1 2) planes, whose normal is z, are sheared evenly towards [1 1 -1], which is x, with its atoms and the other five stresses relaxed. The ideal strength is the first peak of the true stress against the engineering strain, along a path that keeps the cell's periodicity and the symmetry that the load leaves. It is an upper bound for a crystal with no defects, and real ones usually fail far below it.", "method": "r²SCAN, PBEsol and RPBE each relaxed the crystal and followed its own path, in VASP 6.6.1 (a patched build), in a cell of 1 atom with 21,952 k-points and Methfessel–Paxton smearing of 0.16 eV. All values are from plane waves to 600 eV and the PAW dataset V_sv_GW. Stresses were corrected for the basis's Pulay stress. An optimiser of ours relaxed whatever the load's symmetry leaves free, until what was left should change the stress by about 1% or 0.02 GPa, though a point, even the peak, can be some 6% high where the crystal is about to give way. The highest point was then nudged, within that symmetry, and relaxed again more tightly. A fall of under 2% or 0.12 GPa isn't counted as a peak. The peak is the highest calculated point, so its strain can be off by half a step, and its stress can be about 2% low. The runs had no spin, and at the highest stress a start from parallel moments found no lower state. r²SCAN's path was tested near its highest stress, and further back if it was unstable there. The test took the phonons by finite displacements (Phonopy), at the 32 wavevectors of a supercell of 32 atoms with 192 k-points, and long waves in every direction from the elastic constants under that stress. It misses instabilities at other wavevectors, and any that has healed by that strain. Wavevectors are in the conventional cell's reciprocal vectors. There is no spin–orbit coupling, zero-point motion or temperature.", "known_errors": "On the cases calculated so far, the main method missed its check against published measurements, most of them taken from abstracts or at second hand: a crystal's lowest limit in shear differed from the stress at an indenter's first pop-in by 38% (1.9 GPa) at the median of 22 crystals, and was the higher in 12, and the order was right in 83% of the pairs whose measurements differ by over 30%. In a sample of cases, a finer k-mesh with less smearing moved most peaks by under 1%, but several metals' by up to 7%. Where a curve pauses, the mesh can also decide whether that pause counts as the first peak, and so change the value severalfold. Single points in a second code, our DFT code, on the same structures gave most peak stresses within 2%, and all over 1 GPa within 6%. A metal's first slope is less certain than its peak. ", "doubts": ["Some of these results are doubtful; see the notes after them."], "how_the_path_ends": {"r2SCAN": "The stress passes through a smooth peak.", "PBEsol": "The stress falls steeply or the crystal gives way between the peak and a strain of 6.6%. It then rises again, to at least 4.33 GPa at a strain of 10.5%.", "RPBE": "The stress passes through a smooth peak. It then rises again, to at least 3.82 GPa at a strain of 10.5%."}, "unstrained_crystal": {"space_group": "Im-3m (229)", "conventional_cell_to_which_the_indices_refer": {"r2SCAN": {"a_ang": 2.982}, "PBEsol": {"a_ang": 2.959}, "RPBE": {"a_ang": 3.02}}, "modulus_under_this_load_from_the_elastic_constants_r2SCAN_GPa": 28.1, "the_same_from_a_parabola_through_the_path's_first_three_points_r2SCAN_GPa": 29.6, "structure_r2SCAN": {"cell_ang": [[-0.861, 2.109, 1.218], [-0.861, -2.109, 1.218], [2.583, 0.0, 0.0]], "atoms_ang": ["V 0.000 0.000 0.000"]}}, "path_r2SCAN": {"columns": ["strain_percent", "stress_GPa", "energy_meV_per_atom", "volume_change_percent", "strain_along_z_percent", "the_V–V_bond_that_stretches_most_ang"], "rows": ["0.0 | 0.0 | 0.0 | 0.0 | 0.0 | 2.583", "1.4 | 0.47 | 0.3 | 0.0 | 0.5 | 2.606", "3.5 | 1.4 | 1.9 | 0.0 | 1.0 | 2.636", "4.4 | 1.8 | 3.1 | 0.0 | 1.2 | 2.648", "4.8 | 1.73 | 1.2 | 0.0 | 3.9 | 2.692", "5.2 | 1.86 | 1.8 | 0.1 | 3.9 | 2.697", "5.7 | 2.0 | 2.5 | 0.1 | 3.8 | 2.699", "6.1 | 2.13 | 3.1 | 0.1 | 3.9 | 2.705", "6.6 | 2.27 | 3.9 | 0.1 | 3.9 | 2.708", "7.0 | 2.42 | 4.7 | 0.1 | 3.9 | 2.713", "7.4 | 2.57 | 5.6 | 0.1 | 4.0 | 2.717", "7.9 | 2.72 | 6.6 | 0.1 | 4.0 | 2.722", "8.8 | 3.02 | 8.6 | 0.1 | 4.0 | 2.73", "10.5 | 3.69 | 13.1 | 0.2 | 4.0 | 2.747", "14.0 | 5.2 | 25.3 | 0.3 | 4.1 | 2.784", "17.5 | 7.01 | 42.4 | 0.5 | 4.3 | 2.823", "21.0 | 8.71 | 64.8 | 0.8 | 4.4 | 2.864", "24.5 | 10.1 | 91.8 | 1.2 | 4.4 | 2.903", "28.0 | 11.2 | 122.3 | 1.6 | 4.3 | 2.941", "31.5 | 12.2 | 155.8 | 2.0 | 4.2 | 2.983", "35.0 | 13.1 | 192.2 | 2.4 | 4.2 | 3.029", "38.5 | 13.8 | 230.8 | 2.8 | 4.4 | 3.079", "45.5 | 13.9 | 310.8 | 3.6 | 5.0 | 3.189", "49.0 | 12.9 | 349.0 | 4.0 | 5.3 | 3.247"]}, "tests_of_stability_r2SCAN": {"columns": ["strain_percent", "lowest_phonon", "stiffness_of_the_softest_long_wave_GPa"], "rows": ["14.0 | 1.67 THz at q = (0.25, 0.25, -0.25) | 20.4", "24.5 | 1.75 THz at q = (0.5, 0.5, 0) | 5.4", "28.0 | 0.47i THz at q = (0.5, 0.5, 0) | 0.0", "31.5 | 1.59i THz at q = (0.5, 0.5, 0) | -10.2", "38.5 | 2.95i THz at q = (0.5, 0.5, 0) | -41.2"]}, "at_the_highest_stress_r2SCAN": {"space_group": "C2/m (12)", "stresses_xx_yy_zz_yz_xz_xy_GPa_tension_positive": [0.0, -0.01, 0.0, 0.0, 14.1, 0.0], "bonds_in_the_cell_with_their_lengths_unstrained_and_here_ang": ["1 V–V: 2.58 to 3.13", "2 V–V: 2.98 to 3.33", "2 V–V: 2.58 to 2.60", "1 V–V: 2.58 to 2.39", "1 V–V: 2.98 to 2.61"], "structure": {"cell_ang": [[-0.287, 2.243, 1.274], [-0.287, -2.243, 1.274], [2.395, 0.0, 0.0]], "atoms_ang": ["V 0.000 0.000 0.000"]}}, "notes_on_the_results": {"doubts": ["In r²SCAN the structure changes abruptly, or the stress dips, just past 4.4% strain and 1.8 GPa, so its highest stress may be another form's.", "The functionals peak at very different strains, so they may not fail in the same way."]}, "run_times": ["r²SCAN relaxation of the crystal, in VASP (1 atoms): 235 s on 16 vCPUs (AMD EPYC).", "r²SCAN relaxations along the path, in VASP, 12 runs (1 atoms): 1,324 to 3,279 s each on 16 vCPUs (AMD EPYC, Intel Xeon).", "r²SCAN single point at the peak, and a trial of moments, in VASP (1 atoms): 722 s on 16 vCPUs (Intel Xeon).", "r²SCAN phonons and stiffness of the unstrained crystal, in VASP (32 atoms): 3,029 s on 32 vCPUs (AMD EPYC).", "r²SCAN phonons and stiffness of the strained crystal, in VASP, 5 runs (32 atoms): 6,310 to 15,407 s each on 32 vCPUs (AMD EPYC, Intel Xeon).", "PBEsol relaxation of the crystal, in VASP (1 atoms): 21 s on 16 vCPUs (Intel Xeon).", "PBEsol relaxations along the path, in VASP, 2 runs (1 atoms): 1,333 to 1,559 s each on 16 vCPUs (AMD EPYC).", "RPBE relaxation of the crystal, in VASP (1 atoms): 32 s on 16 vCPUs (AMD EPYC).", "RPBE relaxations along the path, in VASP, 2 runs (1 atoms): 1,013 to 1,218 s each on 16 vCPUs (AMD EPYC)."]}